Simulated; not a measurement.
{"reaction": "Cu(iPr-amd) + Si2H6 → Cu(SiH3) + SiH3N(C(CH3)(NCH(CH3)2))(CH(CH3)2)", "what": "Silylation in the gas: iPr-amd on Cu changes places with SiH3 on the Si of Si2H6.", "abbreviations": {"iPr-amd": "N,N'-diisopropylacetamidinate, C8H17N2"}, "about": "One reaction of two uncharged molecules in the gas. The first is a precursor for atomic layer or chemical vapour deposition, a fragment of one or the product of its earlier exchanges, and the other a co-reactant, etchant, by-product or radical that it may meet. Such reactions run where doses overlap, and are only analogues of those on a surface. The reaction was listed by rule, so the same pair may react faster in another way, and its molecules may never have been made. Each is taken as a monomer, though some, such as BH3 and many of Al's, dimerise. Formulas show which atoms are joined, and no multiple bonds.", "method": {"program": "PySCF 2.15.1, in Gaussian basis sets with density fitting. Elements beyond Kr have scalar-relativistic core potentials, and lighter ones no relativity.", "search": "The learned potential OrbMol-v2 searched each molecule's shapes, conformers and spins. It sought the path from random guesses with the bonds half made, and by drawing the free molecules together, and followed each saddle down on both sides. Isomers of one complex are taken to interconvert freely.", "structures": "The lowest few forms of each molecule and the lowest path's saddles were relaxed in ωB97X-D3(BJ), in def2-TZVP with def2-SVP on C and H. So were that path's intermediates, and the reactants' complex and the deepest one where the potential binds them by over 34 kJ/mol, in one whole spin. That functional also gave the harmonic vibrations (by finite differences), the dipoles, the Mayer bond orders and the Hirshfeld charges, whose free atoms are spherical, spin-restricted Hartree–Fock ones.", "energies": "Single points on those structures in def2-TZVPD, with no counterpoise correction. ωB97M-V is the main method, and each molecule has the spin that is lowest in it. Open shells are unrestricted, and so is a singlet saddle, pair's complex or molecule with a partly filled d shell, where ωB97X-D3(BJ) finds that lower. Those states were tested for stability only in that functional, from which the others start. The d⁰ molecules of Cr, Ru and Os were tested too, unless a doubt says otherwise, but are taken as open shells only where all four functionals prefer that by 8 kJ/mol or more, since exact exchange favours it. Other singlet molecules are restricted and untested. r²SCAN has no exact exchange, and usually puts barriers too low. Spin–orbit coupling is left out, but for the levels of free O, OH and halogen atoms, which are from separate first-order PBE0 runs in our DFT code.", "thermal_terms": "Ideal gases at 1 bar, of rigid rotors with unscaled harmonic vibrations, each in one conformer. The entropy of modes under about 100 cm⁻¹ is damped by Grimme's formula. All the methods share these terms.", "rates": "Transition-state theory from the free reactants over each saddle, with Eckart's tunnelling. That is in series with their meeting, as hard spheres 5 Å across, and with the products' parting, by detailed balance with such a meeting (or for a single product, with its falling apart at kT/h). They're forward rates, in the limit of high pressure, with any complex in a steady state. An error of 10 kJ/mol changes one eightfold at 300 °C. The shared entropies' error can be tenfold too, and isn't in the spread."}, "known_errors": ["Against measurements on small molecules, ωB97M-V missed three of our five marks. Its reaction enthalpies are off by 7 kJ/mol on average (8%) in 27 cases with no transition metal, which passed, and by 20 (24%) in 14 with one, which missed. Its 16 rates of abstraction are off threefold on average, which passed. Its 12 other rates are off twentyfold, and their changes between like cases by 106%, which missed. The worst are its only two of transition metals: Ti(NMe2)4 with NH3 is ten million times too slow, for no known reason, and Fe(CO)4 with H2, which changes spin, 20,000 times too fast. Its 20 activation energies are off by 7 kJ/mol (42%), which missed. In that order CCSD(T), which lacks that Ti case, is off by 6%, 16%, elevenfold, eightfold and 21%. Four more cases have no calculated rate. Nearly all the rates are of silanes and germanes, and none is of Mo, W, Ru, Rh or Ir, nor of an exchange between centres, a silylation, an addition to an oxo or a transfer of O.", "In 47 random cases with a rate, most of them small, a separate search from other random starts gave one over ten times higher in 1 (2%), by 300,000 times, and over ten times lower in 2.", "DFT refines only the potential's lowest saddle for a stage, unless that fails. "], "molecules": {"Cu(iPr-amd)": {"spin": "singlet", "reacting_bonds": ["Cu–N 2.02 Å, order 0.49; summed over that group's 2 donor atoms, 0.97"], "charges_e": ["Cu +0.36"], "dipole_D": 0.46, "symmetry_number": 2}, "Si2H6": {"spin": "singlet", "reacting_bonds": ["Si–Si 2.33 Å, order 0.95"], "charges_e": ["Si +0.20"], "dipole_D": 0.0, "symmetry_number": 6}, "Cu(SiH3)": {"spin": "singlet", "reacting_bonds": ["Cu–Si 2.25 Å, order 1.07"], "charges_e": ["Cu +0.23"], "dipole_D": 3.42, "symmetry_number": 3}, "SiH3N(C(CH3)(NCH(CH3)2))(CH(CH3)2)": {"spin": "singlet", "reacting_bonds": ["Si–N 1.77 Å, order 0.92; summed over that group's 2 donor atoms, 1.14"], "charges_e": ["Si +0.31"], "dipole_D": 3.17, "symmetry_number": 1}}, "reaction_enthalpy_at_298_K_kJ_mol": {"ωB97M-V": -54.7, "PW6B95-D3(BJ)": -54.5, "PBE0-D3(BJ)": -50.0, "r²SCAN-D4": -48.1, "range": "6.6 kJ/mol, 13% of their mean size", "signs": "agree"}, "of_which_zero_point_kJ_mol": 6.9, "reaction_entropy_at_298_K_J_mol_K": -1.1, "ωB97M-V_reaction_free_energy_at_1_bar_kJ_mol": {"100 °C": -54.4, "200 °C": -54.3, "300 °C": -54.2, "400 °C": -54.1}, "paths": [{"whole_spin": "singlet", "tries": 280, "path": "The lowest found. A lower one may exist.", "stages": [{"saddle_between": "the reactants' complex and the products' complex, by descents on the potential, whose saddle is like this one", "imaginary_mode_cm-1": "138i", "enthalpy_over_the_free_reactants_at_298_K_kJ_mol": {"ωB97M-V": -40.6, "PW6B95-D3(BJ)": -46.9, "PBE0-D3(BJ)": -51.9, "r²SCAN-D4": -78.3, "range": "37.7 kJ/mol, 69% of their mean size", "signs": "agree"}, "of_which_zero_point_kJ_mol": 9.3, "entropy_at_298_K_J_mol_K": -183.5, "parting": ["Cu–N 1.91 Å, order 0.64; summed over that group's 2 donor atoms, 0.68", "Si–Si 2.63 Å, order 0.47"], "forming": ["Cu–Si 2.27 Å, order 0.64", "Si–N 2.33 Å, order 0.32"], "other_bonds_between_the_two": ["Cu–Si 2.29 Å, order 0.59"], "charge_on_the_first_reactants_atoms_e": 0.18, "structure_Å": "Cu 0.00 0.00 0.00; C -4.02 0.09 -0.62; H -4.26 -0.87 -1.10; H -4.50 0.10 0.37; H -4.46 0.89 -1.23; C -2.52 0.27 -0.48; N -1.71 -0.78 -0.37; C -2.09 -2.15 -0.66; H -3.10 -2.36 -0.26; C -2.08 -2.42 -2.17; H -2.79 -1.76 -2.69; H -2.36 -3.46 -2.39; H -1.08 -2.23 -2.58; C -1.11 -3.07 0.06; H -1.13 -2.89 1.15; H -1.34 -4.13 -0.11; H -0.08 -2.89 -0.30; N -1.96 1.47 -0.42; C -2.79 2.65 -0.15; H -3.77 2.33 0.23; C -2.16 3.48 0.98; H -2.81 4.33 1.24; H -1.18 3.89 0.69; H -2.02 2.86 1.88; C -3.04 3.49 -1.41; H -3.72 4.33 -1.19; H -2.10 3.91 -1.81; H -3.49 2.87 -2.20; Si 0.13 1.81 -1.39; H -0.14 3.21 -1.02; H -0.56 1.17 -2.53; H 1.53 1.97 -1.97; Si 1.95 1.11 0.38; H 1.99 0.54 1.77; H 2.12 2.58 0.52; H 3.08 0.54 -0.39"}], "lowest_complexes_found": [{"what": "the products' complex", "enthalpy_over_the_free_reactants_at_298_K_kJ_mol": {"ωB97M-V": -170.9, "PW6B95-D3(BJ)": -169.2, "PBE0-D3(BJ)": -170.4, "r²SCAN-D4": -189.0, "range": "19.8 kJ/mol, 11% of their mean size", "signs": "agree"}, "entropy_at_298_K_J_mol_K": -164.3, "parting": ["Cu–N 1.97 Å, order 0.48", "Si–Si 4.18 Å, order 0.00"], "forming": ["Cu–Si 2.27 Å, order 0.98", "Si–N 1.77 Å, order 0.93; summed over that group's 2 donor atoms, 0.95"], "charge_on_the_first_reactants_atoms_e": 0.29}, {"what": "the reactants' complex", "enthalpy_over_the_free_reactants_at_298_K_kJ_mol": {"ωB97M-V": -98.5, "PW6B95-D3(BJ)": -100.7, "PBE0-D3(BJ)": -109.8, "r²SCAN-D4": -149.1, "range": "50.6 kJ/mol, 44% of their mean size", "signs": "agree"}, "entropy_at_298_K_J_mol_K": -170.5, "parting": ["Cu–N 2.00 Å, order 0.53; summed over that group's 2 donor atoms, 1.04", "Si–Si 2.62 Å, order 0.44"], "forming": ["Cu–Si 2.27 Å, order 0.65", "Si–N 3.54 Å, order 0.00; summed over that group's 2 donor atoms, 0.03"], "other_bonds_between_the_two": ["Cu–Si 2.27 Å, order 0.65"], "charge_on_the_first_reactants_atoms_e": 0.11}]}], "rates": {"°C": [100, 200, 300, 400], "log10_rate_constant_cm3_per_molecule_and_s": {"ωB97M-V": [-10.4, -11.4, -12.1, -12.5], "PW6B95-D3(BJ)": [-9.8, -10.7, -11.5, -12.0], "PBE0-D3(BJ)": [-9.6, -10.2, -11.0, -11.6], "r²SCAN-D4": [-9.5, -9.4, -9.5, -9.8], "range": [0.9, 2.0, 2.6, 2.7]}, "ωB97M-V_log10_chance_per_collision": [-0.9, -2.0, -2.7, -3.1], "ωB97M-V_limited_at_300_°C_by": "a saddle", "ωB97M-V_tunnelling_factor_at_the_highest_saddle": [1.0, 1.0, 1.0, 1.0]}, "doubts": ["Some of these results are doubtful; see the notes after them."], "notes_on_the_results": {"doubts": ["Its highest saddle lies below the free reactants in electronic energy, where transition-state theory overstates the rate. No barrier was sought on the way into the complex before it."]}, "run_times": ["search over shapes, conformers and spins, with the learned potential OrbMol-v2, 2 runs (28 to 31 atoms): 116 to 268 s each on 16 vCPUs (AMD EPYC).", "ωB97X-D3(BJ) relaxations and vibrations, and single points in four functionals, in PySCF, 3 runs (5 to 31 atoms): 77 to 2,602 s each on 16 vCPUs (AMD EPYC).", "search over shapes, conformers and spins, with the learned potential OrbMol-v2, 2 runs (5 to 8 atoms): 16 s each on 4 vCPUs (AMD EPYC, Intel Xeon).", "ωB97X-D3(BJ) relaxations and vibrations, and single points in four functionals, in PySCF (8 atoms): 60 s on 4 vCPUs (AMD EPYC).", "search for a reaction's path, with the learned potential OrbMol-v2, 2 runs (36 atoms): 1,749 to 3,566 s each on 16 vCPUs (AMD EPYC, Intel Xeon).", "ωB97X-D3(BJ) saddle search and vibrations, and single points in four functionals, in PySCF (36 atoms): 6,719 s on 16 vCPUs (AMD EPYC).", "ωB97X-D3(BJ) relaxation of a complex, its vibrations, and single points in four functionals, in PySCF, 2 runs (36 atoms): 5,636 to 7,539 s each on 16 vCPUs (AMD EPYC, Intel Xeon)."]}